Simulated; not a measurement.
{"property": "local vibrational modes of a defect", "host": "bixbyite Y₂O₃", "formula": "Y2O3", "defect": "Si on a site of Y paired with a vacancy of O", "symbol": "Si_Y–v_O", "charge": "-1", "space_group_of_the_host": "Ia-3", "series": ["Local modes of Si on a site of Y paired with another defect, in bixbyite Y₂O₃", "Local modes of Si_Y–v_O in bixbyite Y₂O₃, by charge", "Local modes of Si_Y–v_O(-1) across hosts"], "method": "Every value is calculated by DFT, and not measured, in the plane-wave PAW program VASP 6.6.1, and is in the meta-GGA r²SCAN unless it's under another method's name. The cell has 80 sites, on the lattice of r²SCAN in our DFT code, with one mean-value k-point, a cutoff of 500 eV and the PAW files O_GW_new, Si and Y_sv. Its charge has a uniform background, and its forces no correction for that. Each run began with a rough one in PBEsol, from neutral atoms, whose mismatch in charge can set off a BRMIX warning there. The form and spin that it starts from were the lowest at this charge in HSE06, in a search of many sites, shapes and spins in our DFT code, on an earlier build, in which this charge is stable for some Fermi levels. That leaves out states whose carrier spreads into the host's bands. Such a search misses a lower form in about 4% of cases. r²SCAN relaxed that start, and moved the light atom (Si#1) by ±0.02 Å along three axes. The other force constants began as the perfect supercell's in r²SCAN, with guessed springs for new bonds. Those that a local mode needs were then calculated, by further moves along it, until at least 95% of it lay along calculated moves. That analysis is by our own code. To compare methods, the screened hybrid HSE06 and the GGAs PBEsol and RPBE were each set to relax the defect in that cell, and to move it there along the highest of those modes, up to three (only the highest of a degenerate set), allowing for a small change in their shape. All keep that one lattice. Each method's own would change its values. There is no dispersion term, spin–orbit coupling, temperature or zero-point expansion of the lattice.", "lab_check": "For modes of heavier atoms, r²SCAN passed a check against 45 measured lines in semiconductors, with none in an oxide. It found no mode for one. Its harmonic values of the rest were 2.0% off on average and 9% at worst, and its changes between defects in one host were 8% off, with the right sign in 269 of the 270 that were over 3%. HSE06 was about 2% off, and PBEsol and RPBE 3 to 4% too low. Over both H and heavier atoms, 45 isotope shifts were 4.6% off. Most of the measured lines were read in abstracts, reviews and tables, and no mode in a gap of the host's bands was among them.", "known_error": "In 95 defects in oxides, nitrides and other crystals with wide gaps, a cell of about twice this size changed local modes by 0.5% on average and 2.6% at most, but for one that relaxed otherwise. A 2×2×2 k-mesh changed those of about 120 defects by 0.2% on average and 3% at most. Harder PAW files at 950 eV changed 115 defects' modes by 0.5% on average and 7% at most. Moving every atom changed three defects' by at most 0.2%. A mode near a band's edge can count as local in one cell and not in another, and one can be missed if it's weakly localised, above all in a gap, or if it lies mostly on a displaced neighbour. Under 1,000 cm⁻¹ HSE06's values, which come from its forces, are now and then rough. ", "definitions": "A local mode here lies outside the perfect crystal's phonon bands (over 1% above their top, or in a gap and 2.5% clear of them), and has at least 30% of its kinetic energy on the light atoms and their neighbours. The defect's other atoms may have modes of their own, which are given apart, and only where they were calculated and lie over 2% above the bands. The point group is that of the atoms within about 3 Å of the defect, to 0.05 Å. Modes that it makes degenerate are given as one, at their mean, since the cell's shape and its k-points can split them, and can lower the point group too. Wavenumbers are harmonic unless they're called anharmonic, and are for each element's commonest isotope. Whether a mode shows in infrared absorption or Raman scattering isn't calculated. A light atom's force constants and own wavenumbers are with every other atom held, along its three principal axes, and aren't lines of a spectrum. Its quartiles are those of the wavenumbers among which its kinetic energy along that axis is shared once all atoms move. Inside the host's bands these are rough, since they rest mostly on the perfect crystal's force constants, and are no sharp lines. A small v is a vacancy.", "structure_in_r²SCAN": {"shape": "One Si lies between the sites, with 2 O at 1.72 to 1.73 Å and 2 Y at 2.95 to 2.99 Å. A 6-fold site of Y is empty, 1.29 Å from the Si. A 4-fold site of O is empty, 2.10 Å from the Si. The two empty sites are 2.27 Å apart.", "point_group": "C1", "atoms_Å": {"Si#1": "0.000 0.000 0.000", "O#2": "0.590 -1.558 0.448", "O#3": "0.560 0.239 -1.614", "Y#4": "2.083 -0.531 2.025", "Y#5": "2.077 1.972 -0.859"}, "largest_force_left_eV/Å": 0.008}, "electrons_in_r²SCAN": {"net_spin_μB": 0, "least_gap_within_one_spin_at_the_k_point_eV": 1.41, "energies_of_other_net_spins_above_it_unrelaxed_eV": {"2 μB": 0.83}}, "top_of_the_host's_phonon_bands_in_r²SCAN": "619 cm⁻¹, from the force constants of a perfect cell of 160 sites. Those lack the long-range field of the longest longitudinal optical waves, which may lie higher, or in a gap. Without that field a gap among the optical bands can also close, and a mode in it then isn't listed.", "local_modes": [{"r²SCAN_wavenumber_cm⁻¹": 713, "degeneracy": 1, "lies": "15% above the host's phonon bands", "motion": "Si#1 moves to and fro between O#2 and O#3, lengthening one distance as it shortens the other: an asymmetric stretch.", "shares_of_its_kinetic_energy": {"Si#1": 0.32, "O#2": 0.3, "O#3": 0.25}, "moves_for_a_longest_of_1": {"Si#1": "-0.03 0.54 -0.58", "O#2": "0.26 -0.94 0.22", "O#3": "-0.21 -0.11 0.89"}, "changes_of_bonds_with_those_moves": {"Si#1–O#2": 1.64, "Si#1–O#3": -1.52, "Si#1–Y#4": 0.53, "Si#1–Y#5": -0.52}, "direction_of_Si#1's_move": "3° from a ⟨110⟩ direction", "isotopes_in_r²SCAN": [{"change": "³⁰Si in place of ²⁸Si at Si#1", "wavenumber_cm⁻¹": 705, "shift_cm⁻¹": -7.6}], "by_method_cm⁻¹": {"r²SCAN": 713, "HSE06": 718, "PBEsol": 680, "RPBE": 686}, "methods'_range_as_%_of_their_mean": 5.4}, {"r²SCAN_wavenumber_cm⁻¹": 700, "degeneracy": 1, "lies": "13% above the host's phonon bands", "shares_of_its_kinetic_energy": {"O#3": 0.33, "O#2": 0.31, "Si#1": 0.22}, "moves_for_a_longest_of_1": {"Si#1": "-0.26 0.41 0.38", "O#2": "0.30 -0.91 0.15", "O#3": "0.29 0.03 -0.96"}, "changes_of_bonds_with_those_moves": {"Si#1–O#2": 1.33, "Si#1–O#3": 1.37}, "direction_of_Si#1's_move": "10° from a ⟨111⟩ direction", "isotopes_in_r²SCAN": [{"change": "³⁰Si in place of ²⁸Si at Si#1", "wavenumber_cm⁻¹": 695, "shift_cm⁻¹": -5.0}], "by_method_cm⁻¹": {"r²SCAN": 700, "HSE06": 706, "PBEsol": 668, "RPBE": 679}, "methods'_range_as_%_of_their_mean": 5.5}], "light_atoms_in_r²SCAN": [{"atom": "Si#1", "neighbours_Å": {"O#2": 1.725, "O#3": 1.725, "Y#4": 2.953, "Y#5": 2.99}, "principal_axes": [{"axis": "0.00 -0.68 0.73", "force_constant_eV/Å²": 23.5, "own_wavenumber_cm⁻¹": 478, "quartiles_cm⁻¹": [250, 300, 710]}, {"axis": "-0.37 0.68 0.63", "force_constant_eV/Å²": 18.8, "own_wavenumber_cm⁻¹": 427, "quartiles_cm⁻¹": [230, 280, 550]}, {"axis": "0.93 0.28 0.25", "force_constant_eV/Å²": 9.06, "own_wavenumber_cm⁻¹": 297, "quartiles_cm⁻¹": [260, 290, 330]}]}], "bonds_by_method_Å": {"mean from Si#1 to O#2 and O#3": {"r²SCAN": 1.725, "HSE06": 1.723, "PBEsol": 1.741, "RPBE": 1.742}}, "host_crystal": {"primitive_cell_Å": ["5.3045 5.3045 5.3045", "5.3045 -5.3045 -5.3045", "-5.3045 5.3045 -5.3045"], "supercell_matrices": {"80 sites": [[1, 0, 1], [0, 1, 1], [-1, -1, 0]]}}, "run_times": ["r²SCAN relaxation, force constants and local modes, in VASP, in the small cell (79 atoms): 3,050 s on 16 vCPUs (Intel Xeon).", "HSE06 relaxation and displacements, in VASP, in the small cell (79 atoms): 3,080 s on 32 vCPUs (Intel Xeon).", "PBEsol relaxation and displacements, in VASP, in the small cell (79 atoms): 696 s on 16 vCPUs (Intel Xeon).", "RPBE relaxation and displacements, in VASP, in the small cell (79 atoms): 615 s on 16 vCPUs (Intel Xeon).", "r²SCAN single point at another spin, in VASP, in the small cell (79 atoms): 372 s on 16 vCPUs (AMD EPYC)."]}